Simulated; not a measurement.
{"series": "Core-level shifts of Na in zinc-blende CdTe", "what_changes": "its site, its partner and the charge", "about": "These values are gathered from the members' own records, and the series may have further members that aren't given here. A pair of members is compared in the methods that have both. The methods disagree on it if two put it in opposite orders, each by more than any stated margin, and it's otherwise too close to tell if one is within that margin. Signs are counted likewise. A percentage is null where the mean size is within the margin. Agreement between methods doesn't show that they're right.", "quantities": [{"quantity": "its Na 1s shift, against the line of Na_Cd(-1) in the same crystal, in eV", "methods_and_checks": ["Each is a ΔSCF shift in VASP, with a whole core hole, on r²SCAN's structure in a cell of 216 sites, and is positive for a higher binding energy. A small v is a vacancy. This method missed its lab check: r²SCAN's shifts of hosts' atoms were a mean 56% off those measured for the same bonds at surfaces, at interfaces and in films, mostly too large at charged defects and too small at neutral ones, and its shifts of guests were 89% off. That of Si–H in silicon had the wrong sign, and no metal's line was checked."], "members": [{"member": "Ag_Cd–Na_Cd(0)", "note": "The Na has 6 Te at 3.09 to 3.75 Å, 1 Ag at 3.19 Å and 2 Cd at 3.37 Å.", "r²SCAN": 1.27, "HSE06": 1.28, "PBEsol": 1.11}, {"member": "Cl_Te–Na_Cd(0)", "note": "The Na has 1 Cl at 2.69 Å and 3 Te at 3.03 to 3.04 Å.", "r²SCAN": 1.09, "HSE06": 1.13, "PBEsol": 1.02}, {"member": "In_Cd–Na_Cd(0)", "note": "The Na has 4 Te at 2.94 to 2.98 Å.", "r²SCAN": 0.31, "HSE06": 0.32, "PBEsol": 0.3}, {"member": "Na_Cd–H_i(0)", "note": "The Na has 6 Te at 2.98 to 3.62 Å and 3 Cd at 3.28 Å.", "r²SCAN": 1.12, "HSE06": 1.1, "PBEsol": 0.97}, {"member": "Na_Cd–Na_Cd(0)", "note": "The Na has 6 Te at 3.11 to 3.80 Å, 2 Cd at 3.43 Å and 1 Na at 3.97 Å.", "r²SCAN": 1.36, "HSE06": 1.36, "PBEsol": 1.21}, {"member": "Na_Cd–v_Cd(-1)", "note": "The Na has 6 Te at 3.08 to 3.84 Å and 2 Cd at 3.42 Å.", "r²SCAN": 0.96, "HSE06": 0.95, "PBEsol": 0.84}, {"member": "Na_Cd–v_Te(+1)", "note": "The Na has 3 Te at 2.95 Å.", "r²SCAN": 1.5, "HSE06": 1.54, "PBEsol": 1.45}, {"member": "Na_Cd–v_Te(-1)", "note": "The Na has 3 Te at 3.04 to 3.07 Å and 2 Cd at 3.53 Å.", "r²SCAN": 0.92, "HSE06": 0.94, "PBEsol": 0.88}], "agreement": {"margin": 0.1, "all methods": {"on_each_member's_sign": {"agree": 8, "disagree": 0}, "on_each_pair's_order": {"agree": 23, "disagree": 0, "too_close_to_tell": 5}}, "HSE06 against r²SCAN": {"on_each_member's_sign": {"agree": 8, "disagree": 0}, "on_each_pair's_order": {"agree": 25, "disagree": 0, "too_close_to_tell": 3}, "mean_difference": 0.0112, "mean_absolute_difference_as_percent_of_the_mean_size": 1.8, "mean_absolute_difference_in_changes_between_members_as_percent_of_their_mean_size": 6.4}, "PBEsol against r²SCAN": {"on_each_member's_sign": {"agree": 8, "disagree": 0}, "on_each_pair's_order": {"agree": 23, "disagree": 0, "too_close_to_tell": 5}, "mean_difference": -0.0938, "mean_absolute_difference_as_percent_of_the_mean_size": 8.8, "mean_absolute_difference_in_changes_between_members_as_percent_of_their_mean_size": 17.0}}}]}